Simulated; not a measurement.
{"reaction": "Mo((CH3)3CN)2Cl2 + HI → Mo((CH3)3CNH)((CH3)3CN)Cl2I", "what": "Addition in the gas: the H–I bond of HI adds across Mo=(CH3)3CN, with I going to Mo.", "abbreviations": {"(CH3)3CN": "tert-butylimido, bound by N"}, "about": "One reaction of two uncharged molecules in the gas. The first is a precursor for atomic layer or chemical vapour deposition, a fragment of one or the product of its earlier exchanges, and the other a co-reactant, etchant, by-product or radical that it may meet. Such reactions run where doses overlap, and are only analogues of those on a surface. The reaction was listed by rule, so the same pair may react faster in another way, and its molecules may never have been made. Each is taken as a monomer, though some, such as BH3 and many of Al's, dimerise. Formulas show which atoms are joined, and no multiple bonds.", "method": {"program": "PySCF 2.15.1, in Gaussian basis sets with density fitting. Elements beyond Kr have scalar-relativistic core potentials, and lighter ones no relativity.", "search": "The learned potential OrbMol-v2 searched each molecule's shapes, conformers and spins. It sought the path from random guesses with the bonds half made, and by drawing the free molecules together, and followed each saddle down on both sides. Isomers of one complex are taken to interconvert freely.", "structures": "The lowest few forms of each molecule and the lowest path's saddles were relaxed in ωB97X-D3(BJ), in def2-TZVP with def2-SVP on C and H. So were that path's intermediates, and the reactants' complex and the deepest one where the potential binds them by over 34 kJ/mol, in one whole spin. That functional also gave the harmonic vibrations (by finite differences), the dipoles, the Mayer bond orders and the Hirshfeld charges, whose free atoms are spherical, spin-restricted Hartree–Fock ones.", "energies": "Single points on those structures in def2-TZVPD, with no counterpoise correction. ωB97M-V is the main method, and each molecule has the spin that is lowest in it. Open shells are unrestricted, and so is a singlet saddle, pair's complex or molecule with a partly filled d shell, where ωB97X-D3(BJ) finds that lower. Those states were tested for stability only in that functional, from which the others start. The d⁰ molecules of Cr, Ru and Os were tested too, unless a doubt says otherwise, but are taken as open shells only where all four functionals prefer that by 8 kJ/mol or more, since exact exchange favours it. Other singlet molecules are restricted and untested. r²SCAN has no exact exchange, and usually puts barriers too low. Spin–orbit coupling is left out, but for the levels of free O, OH and halogen atoms, which are from separate first-order PBE0 runs in our DFT code.", "thermal_terms": "Ideal gases at 1 bar, of rigid rotors with unscaled harmonic vibrations, each in one conformer. The entropy of modes under about 100 cm⁻¹ is damped by Grimme's formula. All the methods share these terms.", "rates": "Transition-state theory from the free reactants over each saddle, with Eckart's tunnelling. That is in series with their meeting, as hard spheres 5 Å across, and with the products' parting, by detailed balance with such a meeting (or for a single product, with its falling apart at kT/h). They're forward rates, in the limit of high pressure, with any complex in a steady state. An error of 10 kJ/mol changes one eightfold at 300 °C. The shared entropies' error can be tenfold too, and isn't in the spread."}, "known_errors": ["Against measurements on small molecules, ωB97M-V missed three of our five marks. Its reaction enthalpies are off by 7 kJ/mol on average (8%) in 27 cases with no transition metal, which passed, and by 20 (24%) in 14 with one, which missed. Its 16 rates of abstraction are off threefold on average, which passed. Its 12 other rates are off twentyfold, and their changes between like cases by 106%, which missed. The worst are its only two of transition metals: Ti(NMe2)4 with NH3 is ten million times too slow, for no known reason, and Fe(CO)4 with H2, which changes spin, 20,000 times too fast. Its 20 activation energies are off by 7 kJ/mol (42%), which missed. In that order CCSD(T), which lacks that Ti case, is off by 6%, 16%, elevenfold, eightfold and 21%. Four more cases have no calculated rate. Nearly all the rates are of silanes and germanes, and none is of Mo, W, Ru, Rh or Ir, nor of an exchange between centres, a silylation, an addition to an oxo or a transfer of O.", "In 47 random cases with a rate, most of them small, a separate search from other random starts gave one over ten times higher in 1 (2%), by 300,000 times, and over ten times lower in 2.", "DFT refines only the potential's lowest saddle for a stage, unless that fails. "], "molecules": {"Mo((CH3)3CN)2Cl2": {"spin": "singlet", "charges_e": ["Mo +0.70"], "dipole_D": 4.98, "symmetry_number": 2}, "HI": {"spin": "singlet", "reacting_bonds": ["H–I 1.61 Å, order 0.99"], "dipole_D": 0.51, "symmetry_number": 1}, "Mo((CH3)3CNH)((CH3)3CN)Cl2I": {"spin": "singlet", "reacting_bonds": ["Mo–I 2.73 Å, order 1.10", "H–N 1.01 Å, order 0.94"], "charges_e": ["Mo +0.68"], "dipole_D": 5.9, "symmetry_number": 1}}, "the_parted_bond_in_the_product": "H–I 3.76 Å, order 0.00", "reaction_enthalpy_at_298_K_kJ_mol": {"ωB97M-V": -77.5, "PW6B95-D3(BJ)": -83.8, "PBE0-D3(BJ)": -85.0, "r²SCAN-D4": -76.6, "range": "8.4 kJ/mol, 10% of their mean size", "signs": "agree"}, "of_which_zero_point_kJ_mol": 19.9, "reaction_entropy_at_298_K_J_mol_K": -155.8, "ωB97M-V_reaction_free_energy_at_1_bar_kJ_mol": {"100 °C": -19.2, "200 °C": -3.4, "300 °C": 12.3, "400 °C": 27.9}, "paths": [{"whole_spin": "singlet", "tries": 200, "path": "The lowest found. A lower one may exist.", "stages": [{"saddle_between": "the reactants' complex and the product, by descents in DFT", "imaginary_mode_cm-1": "729i", "enthalpy_over_the_free_reactants_at_298_K_kJ_mol": {"ωB97M-V": 12.5, "PW6B95-D3(BJ)": 4.4, "PBE0-D3(BJ)": -7.3, "r²SCAN-D4": -9.4, "range": "21.9 kJ/mol, 261% of their mean size", "signs": "differ"}, "of_which_zero_point_kJ_mol": -0.2, "entropy_at_298_K_J_mol_K": -149.5, "parting": ["H–I 1.79 Å, order 0.69"], "forming": ["Mo–I 3.49 Å, order 0.28", "H–N 1.45 Å, order 0.21"], "charge_on_the_first_reactants_atoms_e": 0.19, "structure_Å": "Mo 0.00 0.00 0.00; C -1.40 3.35 -1.77; H -1.35 4.43 -1.96; H -2.46 3.06 -1.66; H -0.99 2.82 -2.65; C -0.60 3.00 -0.51; C -1.21 3.68 0.73; H -2.26 3.38 0.86; H -0.65 3.41 1.63; H -1.17 4.78 0.61; C 0.87 3.37 -0.67; H 1.30 2.85 -1.54; H 0.97 4.46 -0.83; H 1.44 3.09 0.22; N -0.74 1.56 -0.30; C 3.44 0.98 1.49; H 4.53 0.95 1.66; H 2.94 0.51 2.35; H 3.13 2.03 1.43; C 3.10 0.22 0.20; C 3.72 0.90 -1.03; H 3.42 1.96 -1.09; H 3.39 0.39 -1.95; H 4.82 0.85 -0.97; C 3.53 -1.25 0.29; H 4.62 -1.32 0.40; H 3.23 -1.79 -0.62; H 3.05 -1.73 1.16; N 1.66 0.23 0.06; Cl -0.23 -1.35 -1.82; Cl -0.43 -0.67 2.13; I -3.49 -0.08 -0.14; H -2.08 1.02 -0.27"}]}], "rates": {"°C": [100, 200, 300, 400], "log10_rate_constant_cm3_per_molecule_and_s": {"ωB97M-V": [-15.9, -15.5, -15.1, -14.9], "PW6B95-D3(BJ)": [-14.8, -14.6, -14.4, -14.3], "PBE0-D3(BJ)": [-13.3, -13.4, -13.4, -13.4], "r²SCAN-D4": [-13.0, -13.1, -13.2, -13.2], "range": [2.9, 2.4, 1.9, 1.7]}, "ωB97M-V_log10_chance_per_collision": [-6.3, -5.9, -5.6, -5.4], "ωB97M-V_limited_at_300_°C_by": "a saddle", "ωB97M-V_tunnelling_factor_at_the_highest_saddle": [1.4, 1.2, 1.2, 1.1]}, "doubts": ["A single product has to lose its energy in collisions, so at a reactor's low pressure the rate can be far lower, or the product may fall apart in another way."], "run_times": ["search over shapes, conformers and spins, with the learned potential OrbMol-v2, 2 runs (31 to 33 atoms): 95 to 253 s each on 16 vCPUs (AMD EPYC, Intel Xeon).", "ωB97X-D3(BJ) relaxations and vibrations, and single points in four functionals, in PySCF (31 atoms): 3,933 s on 16 vCPUs (AMD EPYC).", "search over shapes, conformers and spins, with the learned potential OrbMol-v2 (2 atoms): 7 s on 4 vCPUs (Intel Xeon).", "ωB97X-D3(BJ) relaxations and vibrations, and single points in four functionals, in PySCF (2 atoms): 11 s on 4 vCPUs (AMD EPYC).", "ωB97X-D3(BJ) relaxations and vibrations, and single points in four functionals, in PySCF (33 atoms): 12,903 s on 32 vCPUs (AMD EPYC).", "search for a reaction's path, with the learned potential OrbMol-v2, 2 runs (33 atoms): 1,885 to 2,000 s each on 16 vCPUs (AMD EPYC).", "ωB97X-D3(BJ) saddle search and vibrations, and single points in four functionals, in PySCF (33 atoms): 10,490 s on 32 vCPUs (AMD EPYC)."]}